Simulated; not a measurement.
{"series": "The 180° wall on (100), with the tetragonal pattern reversed and the polar layers in register, moving so that the threefold oxygens pass through the cations' plane, into the next tetrahedron along c, with Ti in place of a cation, neutral, at (0, 0, 0) of the non-polar parent's cell, in a supercell of 192 sites", "what_changes": "the crystal", "about": "These values are gathered from the members' own records, and the series may have further members that aren't given here. A pair of members is compared in the methods that have both. The methods disagree on it if two put it in opposite orders, each by more than any stated margin, and it's otherwise too close to tell if one is within that margin. Signs are counted likewise. A percentage is null where the mean size is within the margin. Agreement between methods doesn't show that they're right.", "quantities": [{"quantity": "the defect's binding energy to the wall, in eV", "methods_and_checks": ["Plane-wave PAW DFT at 0 K in the DFT code. The structures are r²SCAN+rVV10's, and the other methods are single points on those, scaled to their own lattices. No measured binding energy was found. In cells of 1.5 to 2.25 times the area, those of 54 cases in wurtzites changed on average by 7% of their mean size (one more took another form), three in PbTiO₃ by 27% and nine in HfO₂ by 23%."], "members": [{"member": "HfO₂", "r²SCAN+rVV10": 0.126, "r²SCAN": 0.138, "PBEsol": 0.128, "LDA": 0.115, "HSE06": 0.154}, {"member": "Hf₀.₅Zr₀.₅O₂ (ordered, in planes that alternate along c)", "note": "From 1 of its places all or part of the flat wall leant or moved, as it relaxed or in the search for lower forms. At its lowest place the wall is partway through a step. Holding it there costs more for a larger area, so the binding depends on the defects' spacing.", "r²SCAN+rVV10": 0.118, "r²SCAN": 0.126, "PBEsol": 0.122, "LDA": 0.114, "HSE06": 0.146}], "agreement": {"margin": 0.02, "all methods": {"on_each_member's_sign": {"agree": 2, "disagree": 0}, "on_each_pair's_order": {"agree": 0, "disagree": 0, "too_close_to_tell": 1}}, "r²SCAN against r²SCAN+rVV10": {"on_each_member's_sign": {"agree": 2, "disagree": 0}, "on_each_pair's_order": {"agree": 0, "disagree": 0, "too_close_to_tell": 1}, "mean_difference": 0.01, "mean_absolute_difference_as_percent_of_the_mean_size": 8.2, "mean_absolute_difference_in_changes_between_members_as_percent_of_their_mean_size": null}, "PBEsol against r²SCAN+rVV10": {"on_each_member's_sign": {"agree": 2, "disagree": 0}, "on_each_pair's_order": {"agree": 0, "disagree": 0, "too_close_to_tell": 1}, "mean_difference": 0.003, "mean_absolute_difference_as_percent_of_the_mean_size": 2.5, "mean_absolute_difference_in_changes_between_members_as_percent_of_their_mean_size": null}, "LDA against r²SCAN+rVV10": {"on_each_member's_sign": {"agree": 2, "disagree": 0}, "on_each_pair's_order": {"agree": 0, "disagree": 0, "too_close_to_tell": 1}, "mean_difference": -0.0075, "mean_absolute_difference_as_percent_of_the_mean_size": 6.1, "mean_absolute_difference_in_changes_between_members_as_percent_of_their_mean_size": null}, "HSE06 against r²SCAN+rVV10": {"on_each_member's_sign": {"agree": 2, "disagree": 0}, "on_each_pair's_order": {"agree": 0, "disagree": 0, "too_close_to_tell": 1}, "mean_difference": 0.028, "mean_absolute_difference_as_percent_of_the_mean_size": 23.0, "mean_absolute_difference_in_changes_between_members_as_percent_of_their_mean_size": null}}}, {"quantity": "the highest climb to pass the defect, in the harder direction, less the clean wall's barrier, in eV", "methods_and_checks": ["Plane-wave PAW DFT at 0 K in the DFT code. The structures are r²SCAN+rVV10's, and the other methods are single points on those, scaled to their own lattices. These barriers are for a periodic cell, and none has been checked against a measurement. In AlN eight defects' effects on one changed by 100% of their mean size, on average, in a cell of twice the area."], "members": [{"member": "HfO₂", "r²SCAN+rVV10": 0.154, "r²SCAN": 0.172, "PBEsol": 0.148, "LDA": 0.123, "HSE06": 0.194}, {"member": "Hf₀.₅Zr₀.₅O₂ (ordered, in planes that alternate along c)", "note": "From 1 of its places all or part of the flat wall leant or moved, as it relaxed or in the search for lower forms. At its lowest place the wall is partway through a step. Holding it there costs more for a larger area, so the binding depends on the defects' spacing.", "r²SCAN+rVV10": 0.138, "r²SCAN": 0.156, "PBEsol": 0.133, "LDA": 0.115, "HSE06": 0.182}], "agreement": {"margin": 0.02, "all methods": {"on_each_member's_sign": {"agree": 2, "disagree": 0}, "on_each_pair's_order": {"agree": 0, "disagree": 0, "too_close_to_tell": 1}}, "r²SCAN against r²SCAN+rVV10": {"on_each_member's_sign": {"agree": 2, "disagree": 0}, "on_each_pair's_order": {"agree": 0, "disagree": 0, "too_close_to_tell": 1}, "mean_difference": 0.018, "mean_absolute_difference_as_percent_of_the_mean_size": 12.3, "mean_absolute_difference_in_changes_between_members_as_percent_of_their_mean_size": null}, "PBEsol against r²SCAN+rVV10": {"on_each_member's_sign": {"agree": 2, "disagree": 0}, "on_each_pair's_order": {"agree": 0, "disagree": 0, "too_close_to_tell": 1}, "mean_difference": -0.0055, "mean_absolute_difference_as_percent_of_the_mean_size": 3.8, "mean_absolute_difference_in_changes_between_members_as_percent_of_their_mean_size": null}, "LDA against r²SCAN+rVV10": {"on_each_member's_sign": {"agree": 2, "disagree": 0}, "on_each_pair's_order": {"agree": 0, "disagree": 0, "too_close_to_tell": 1}, "mean_difference": -0.027, "mean_absolute_difference_as_percent_of_the_mean_size": 18.5, "mean_absolute_difference_in_changes_between_members_as_percent_of_their_mean_size": null}, "HSE06 against r²SCAN+rVV10": {"on_each_member's_sign": {"agree": 2, "disagree": 0}, "on_each_pair's_order": {"agree": 0, "disagree": 0, "too_close_to_tell": 1}, "mean_difference": 0.042, "mean_absolute_difference_as_percent_of_the_mean_size": 28.8, "mean_absolute_difference_in_changes_between_members_as_percent_of_their_mean_size": null}}}]}